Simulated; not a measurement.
{"series": "Paramagnetic pairs with N on a site of O in θ-Al₂O₃, at the charge +1", "what_changes": "its partner (a small v is a vacancy)", "about": "These values are gathered from the members' own records, and the series may have further members that aren't given here. A pair of members is compared in the methods that have both. The methods disagree on it if two put it in opposite orders, each by more than any stated margin, and it's otherwise too close to tell if one is within that margin. Signs are counted likewise. A percentage is null where the mean size is within the margin. Agreement between methods doesn't show that they're right.", "quantities": [{"quantity": "the principal hyperfine coupling of ²⁷Al, for the shell and along the axis where it's largest in HSE06, in MHz", "methods_and_checks": ["These are calculated by DFT in VASP, in HSE06, a dielectric-dependent PBE0, r²SCAN and PBEsol, all at HSE06's static structure, with no spin–orbit coupling. Even in the hybrids, a small isotropic part can be off by tens of per cent or more for that reason, as each record's tests on radicals show. Each cell has one k-point. For the same spin density a coupling goes as 1/S. Against measured couplings, HSE06's median error in size was 7% for nuclei other than transition-metal guests' own, which passed our check, and 39% for those, which missed it: d³ and d⁵ ions were too small, and the d⁷ and d⁸ ions of Co, Ni and Cu too large."], "members": [{"member": "F_O, S = 1/2", "note": "on site 1 of O's 3 kinds (3 Al at a mean 1.83 Å in the crystal) and site 3 of O's 3 kinds (3 Al at a mean 1.79 Å in the crystal)", "HSE06": -34.8, "DD-PBE0": -36.1, "r²SCAN": -36.2, "PBEsol": -31.7}, {"member": "H_i, S = 1/2", "note": "on site 3 of O's 3 kinds (3 Al at a mean 1.79 Å in the crystal); never the lowest charge", "HSE06": -39.7, "DD-PBE0": -41.2, "r²SCAN": -41.7, "PBEsol": -35.8}, {"member": "Mg_Al, S = 1/2", "note": "on site 1 of O's 3 kinds (3 Al at a mean 1.83 Å in the crystal) and site 2 of Al's 2 kinds (6 O at a mean 1.93 Å in the crystal)", "HSE06": -26.3, "DD-PBE0": -27.8, "r²SCAN": -28.0, "PBEsol": -22.8}, {"member": "N_O, S = 1/2", "note": "on site 3 of O's 3 kinds (3 Al at a mean 1.79 Å in the crystal) and site 3 of O's 3 kinds (3 Al at a mean 1.79 Å in the crystal); never the lowest charge", "HSE06": 61.7, "DD-PBE0": 62.4, "r²SCAN": 60.1, "PBEsol": 60.7}, {"member": "Si_Al, S = 1/2", "note": "on site 1 of Al's 2 kinds (4 O at a mean 1.77 Å in the crystal) and site 3 of O's 3 kinds (3 Al at a mean 1.79 Å in the crystal)", "HSE06": -30.9, "DD-PBE0": -32.2, "r²SCAN": -31.9, "PBEsol": -26.9}, {"member": "v_Al, S = 1/2", "note": "on site 1 of Al's 2 kinds (4 O at a mean 1.77 Å in the crystal) and site 1 of O's 3 kinds (3 Al at a mean 1.83 Å in the crystal)", "HSE06": 43.3, "DD-PBE0": 40.8, "r²SCAN": 47.5, "PBEsol": 54.7}], "agreement": {"margin": 1.0, "all methods": {"on_each_member's_sign": {"agree": 6, "disagree": 0}, "on_each_pair's_order": {"agree": 15, "disagree": 0}}, "DD-PBE0 against HSE06": {"on_each_member's_sign": {"agree": 6, "disagree": 0}, "on_each_pair's_order": {"agree": 15, "disagree": 0}, "mean_difference": -1.23, "mean_absolute_difference_as_percent_of_the_mean_size": 3.7, "mean_absolute_difference_in_changes_between_members_as_percent_of_their_mean_size": 2.3}, "r²SCAN against HSE06": {"on_each_member's_sign": {"agree": 6, "disagree": 0}, "on_each_pair's_order": {"agree": 15, "disagree": 0}, "mean_difference": -0.583, "mean_absolute_difference_as_percent_of_the_mean_size": 5.0, "mean_absolute_difference_in_changes_between_members_as_percent_of_their_mean_size": 4.5}, "PBEsol against HSE06": {"on_each_member's_sign": {"agree": 6, "disagree": 0}, "on_each_pair's_order": {"agree": 15, "disagree": 0}, "mean_difference": 4.15, "mean_absolute_difference_as_percent_of_the_mean_size": 11.4, "mean_absolute_difference_in_changes_between_members_as_percent_of_their_mean_size": 8.7}}}, {"quantity": "the principal hyperfine coupling of ¹⁷O, for the shell and along the axis where it's largest in HSE06, in MHz", "methods_and_checks": ["These are calculated by DFT in VASP, in HSE06, a dielectric-dependent PBE0, r²SCAN and PBEsol, all at HSE06's static structure, with no spin–orbit coupling. Even in the hybrids, a small isotropic part can be off by tens of per cent or more for that reason, as each record's tests on radicals show. Each cell has one k-point. For the same spin density a coupling goes as 1/S. Against measured couplings, HSE06's median error in size was 7% for nuclei other than transition-metal guests' own, which passed our check, and 39% for those, which missed it: d³ and d⁵ ions were too small, and the d⁷ and d⁸ ions of Co, Ni and Cu too large."], "members": [{"member": "F_O, S = 1/2", "note": "on site 1 of O's 3 kinds (3 Al at a mean 1.83 Å in the crystal) and site 3 of O's 3 kinds (3 Al at a mean 1.79 Å in the crystal)", "HSE06": -41.5, "DD-PBE0": -40.8, "r²SCAN": -47.2, "PBEsol": -45.7}, {"member": "H_i, S = 1/2", "note": "on site 3 of O's 3 kinds (3 Al at a mean 1.79 Å in the crystal); never the lowest charge", "HSE06": -41.4, "DD-PBE0": -40.8, "r²SCAN": -46.8, "PBEsol": -44.9}, {"member": "Mg_Al, S = 1/2", "note": "on site 1 of O's 3 kinds (3 Al at a mean 1.83 Å in the crystal) and site 2 of Al's 2 kinds (6 O at a mean 1.93 Å in the crystal)", "HSE06": -94.7, "DD-PBE0": -96.4, "r²SCAN": -105.0, "PBEsol": -85.0}, {"member": "N_O, S = 1/2", "note": "on site 3 of O's 3 kinds (3 Al at a mean 1.79 Å in the crystal) and site 3 of O's 3 kinds (3 Al at a mean 1.79 Å in the crystal); never the lowest charge", "HSE06": -7.86, "DD-PBE0": -7.74, "r²SCAN": -9.15, "PBEsol": -8.53}, {"member": "Si_Al, S = 1/2", "note": "on site 1 of Al's 2 kinds (4 O at a mean 1.77 Å in the crystal) and site 3 of O's 3 kinds (3 Al at a mean 1.79 Å in the crystal)", "HSE06": -45.3, "DD-PBE0": -44.2, "r²SCAN": -51.5, "PBEsol": -49.6}, {"member": "v_Al, S = 1/2", "note": "on site 1 of Al's 2 kinds (4 O at a mean 1.77 Å in the crystal) and site 1 of O's 3 kinds (3 Al at a mean 1.83 Å in the crystal)", "HSE06": -74.3, "DD-PBE0": -77.7, "r²SCAN": -80.0, "PBEsol": -59.5}], "agreement": {"margin": 1.0, "all methods": {"on_each_member's_sign": {"agree": 6, "disagree": 0}, "on_each_pair's_order": {"agree": 14, "disagree": 0, "too_close_to_tell": 1}}, "DD-PBE0 against HSE06": {"on_each_member's_sign": {"agree": 6, "disagree": 0}, "on_each_pair's_order": {"agree": 14, "disagree": 0, "too_close_to_tell": 1}, "mean_difference": -0.43, "mean_absolute_difference_as_percent_of_the_mean_size": 2.5, "mean_absolute_difference_in_changes_between_members_as_percent_of_their_mean_size": 5.6}, "r²SCAN against HSE06": {"on_each_member's_sign": {"agree": 6, "disagree": 0}, "on_each_pair's_order": {"agree": 14, "disagree": 0, "too_close_to_tell": 1}, "mean_difference": -5.77, "mean_absolute_difference_as_percent_of_the_mean_size": 11.3, "mean_absolute_difference_in_changes_between_members_as_percent_of_their_mean_size": 8.8}, "PBEsol against HSE06": {"on_each_member's_sign": {"agree": 6, "disagree": 0}, "on_each_pair's_order": {"agree": 14, "disagree": 0, "too_close_to_tell": 1}, "mean_difference": 1.97, "mean_absolute_difference_as_percent_of_the_mean_size": 12.2, "mean_absolute_difference_in_changes_between_members_as_percent_of_their_mean_size": 26.1}}}]}